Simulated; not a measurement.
{"formula": "Ba7Bi(BO3)6", "space_group": "R-3", "property": "a calculation that gave no result", "of": {"calculation": "the phonons' Boltzmann equation", "settings": {"functional": "r2SCAN", "temperature": 300, "grain": 100}}, "method": {"name": "the phonons' Boltzmann equation, for the crystal as relaxed in r²SCAN", "program": "dft"}, "notes": ["The remaining notes are on the crystal's structure and ground state.", "r²SCAN can choose the wrong magnetic order, or give one to a crystal that really has none."], "caution": "The crystal's structure or ground state is in some doubt; see the notes after the results.", "structure": {"cell": {"a": 13.221, "c": 9.695}, "sites": [["Ba", "3a", 0, 0, 0], ["Ba", "18f", 0.0353, 0.4639, 0.305], ["Bi", "3b", 0, 0, 0.5], ["B", "18f", 0.0571, 0.1972, 0.2479], ["O", "18f", -0.0055, 0.745, 0.8083], ["O", "18f", 0.034, 0.1658, 0.3887], ["O", "18f", 0.0413, 0.8684, 0.1766]], "relaxed_in": "r²SCAN", "starting_structure": "a guess, made by putting other elements into another crystal's structure, and relaxing or resizing it with learned potentials"}, "ground_state": {"method": "r²SCAN", "program": "dft", "energy_above_hull_meV_per_atom": 0, "magnetic_order": "ferromagnetic", "kind_of_order_is_decided_in_this_method": false}, "notes_on_the_results": {"notes": ["The conductivity isn't settled, since in 6 of the 24 pairs of displaced supercells the electrons settled with other magnetic moments than the crystal's at rest.", "The remaining notes are on the crystal's structure and ground state.", "The magnetic order is undecided, since a rougher run with opposed spins, which are slight within the atomic spheres, ended near or below parallel spins and wasn't followed up.", "In r²SCAN, a gap as narrow as this crystal's is often half the real one, or less.", "By the formula's charges, its Bi has a partly filled s shell, so in the real crystal those ions may split into two valences, and have no moments. In our tests the lowest forms of BaBiO₃, SrBiO₃ and BiO₂ had two Bi sites and no moments."]}, "run_times": {"this_calculation": ["Drawing of randomly displaced supercells: 4 s on 4 vCPUs (AMD EPYC).", "r²SCAN single point, 50 runs (spin-polarised): from 61 s (160 atoms, 6 k-points) to 4.8 min (160 atoms, 12 k-points) on 16 vCPUs, summing to 1.9 h.", "r²SCAN single point, 2 runs (160 atoms, 36 k-points, spin-polarised): 2.7 to 2.9 min each on 32 vCPUs (AMD EPYC).", "Together these used 34 vCPU-hours."]}}